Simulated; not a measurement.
{"material": "amorphous Ge₁₆Sb₁₂Ga₁₁Se₆₁", "family": "chalcogenide glasses", "design": {"Ge": 16, "As": 0, "Sb": 12, "Si": 0, "Ga": 11, "chalcogens": {"Se": 100}}, "nominal_atomic_percent": {"Ge": 16, "Sb": 12, "Ga": 11, "Se": 61.0}, "method": "One small cell of this glass, which a learned potential quenched from the melt. r²SCAN-D3 in the DFT code relaxed the atoms without spin, in a cell whose volume the potential had set, and HSE06 was run on the result. A gap lies between a cell's highest filled and lowest empty levels at Γ. The gap without tail states leaves about four orbitals per hundred atoms out of each band. The formation energy is from the elements' crystals, with no correction. The quench is many orders of magnitude faster than any real melt's, and the glass has no hydrogen or pores, so a deposited film may be denser or lighter. This composition may crystallise or unmix when it is really melted. In tests r²SCAN-D3 lowered the potential's resting cells by 20 to 75 meV/atom, so the potential's structures are approximate.", "check_against_measurements": "None of these values has been checked against measurements.", "atoms_in_the_cell": {"Ga": 9, "Ge": 13, "Sb": 9, "Se": 49}, "shows_crystalline_order": false, "formation_energy_ev_per_atom": -0.273, "r2scan_gap_ev": 0.553, "r2scan_gap_without_tail_states_ev": 1.371, "hse06_gap_ev": 0.774, "hse06_gap_without_tail_states_ev": 1.851, "relaxation": {"converged": true, "steps": 20, "energy_change_ev": -2.412, "largest_force_left_ev_per_angstrom": 0.057}, "structure_from_the_learned_potential": {"cubic_cell_side_angstrom": 13.278, "positions_angstrom": {"Ga": [[10.543, 11.315, 3.738], [7.859, 6.195, 8.585], [5.937, 2.493, 1.003], [12.27, 9.666, 6.75], [11.923, 0.618, 2.706], [10.976, 6.521, 6.851], [4.701, 12.183, 2.799], [11.686, 1.606, 9.979], [12.309, 12.344, 12.657]], "Ge": [[3.111, 9.082, 9.638], [2.119, 8.783, 6.088], [9.501, 4.954, 11.434], [5.732, 1.71, 3.87], [1.63, 1.125, 11.655], [11.89, 3.177, 4.907], [4.459, 8.726, 3.77], [7.172, 9.426, 10.672], [9.022, 2.072, 12.665], [5.889, 8.485, 7.172], [11.293, 6.219, 3.819], [0.533, 11.722, 9.533], [4.699, 0.784, 6.48]], "Sb": [[2.752, 3.975, 0.565], [7.264, 12.152, 8.024], [10.925, 0.003, 6.468], [0.274, 4.358, 9.21], [12.515, 5.391, 0.249], [4.036, 5.574, 9.521], [2.502, 3.282, 5.743], [9.257, 10.808, 0.193], [3.806, 9.705, 0.306]], "Se": [[8.389, 8.55, 12.482], [2.184, 0.094, 9.628], [13.137, 2.764, 11.54], [1.653, 6.052, 12.686], [11.406, 6.347, 11.315], [2.422, 0.692, 5.96], [11.596, 12.458, 10.238], [10.761, 0.643, 0.476], [9.793, 7.549, 5.011], [0.052, 8.836, 4.796], [12.123, 7.368, 1.926], [5.647, 6.025, 7.373], [3.23, 7.009, 4.816], [4.863, 8.526, 11.275], [5.409, 0.583, 8.686], [1.194, 9.881, 10.854], [10.234, 4.19, 3.383], [9.191, 4.22, 0.38], [9.478, 2.682, 10.356], [0.563, 11.439, 7.211], [8.997, 9.943, 2.608], [2.185, 7.169, 8.541], [2.708, 3.506, 8.44], [12.759, 11.709, 3.057], [7.365, 5.768, 10.881], [5.218, 4.699, 0.488], [9.836, 0.444, 4.062], [3.997, 1.302, 2.275], [1.255, 12.91, 0.118], [5.671, 11.426, 0.747], [7.531, 2.611, 2.783], [0.151, 2.389, 3.16], [6.528, 9.05, 4.939], [9.582, 4.814, 7.727], [10.114, 10.734, 6.152], [11.876, 8.037, 8.406], [3.497, 2.534, 11.813], [12.903, 5.466, 5.504], [7.398, 11.754, 10.625], [4.967, 7.836, 1.642], [3.03, 10.652, 3.616], [4.327, 10.229, 7.892], [8.021, 8.698, 8.428], [12.616, 2.302, 7.921], [5.232, 3.098, 5.785], [6.91, 1.09, 12.635], [6.115, 12.806, 4.84], [8.839, 0.92, 7.646], [11.715, 10.108, 13.108]]}}, "structure_relaxed_by_dft": {"cubic_cell_side_angstrom": 13.278, "positions_angstrom": {"Ga": [[10.512, 11.34, 3.675], [7.809, 6.214, 8.648], [5.844, 2.567, 0.899], [12.29, 9.656, 6.843], [12.07, 0.711, 2.87], [10.882, 6.631, 7.009], [4.733, 12.117, 2.383], [11.775, 1.657, 10.029], [12.258, 12.307, 12.709]], "Ge": [[3.05, 8.95, 9.826], [2.249, 8.739, 5.872], [9.441, 4.788, 11.412], [5.953, 1.58, 3.809], [1.716, 1.151, 11.742], [11.486, 3.264, 5.2], [4.582, 8.594, 3.665], [6.96, 9.822, 10.71], [9.027, 1.933, 12.792], [5.887, 8.56, 7.354], [11.168, 6.266, 3.909], [0.703, 11.817, 9.533], [4.716, 0.628, 6.384]], "Sb": [[2.622, 4.052, 0.744], [7.617, 12.217, 7.964], [11.058, 0.192, 6.272], [0.594, 4.321, 9.399], [12.353, 5.216, 0.48], [3.867, 5.528, 9.344], [2.558, 2.983, 4.838], [9.163, 10.774, 0.128], [3.702, 9.41, 0.4]], "Se": [[8.253, 8.613, 12.415], [2.276, 0.267, 9.655], [13.149, 2.72, 11.702], [1.45, 6.029, 12.82], [11.408, 6.069, 11.407], [2.47, 0.494, 5.65], [11.75, 12.501, 10.254], [10.749, 0.591, 0.591], [9.8, 7.699, 5.136], [0.069, 8.747, 4.923], [12.012, 7.307, 1.966], [5.605, 6.137, 7.359], [3.091, 6.935, 4.309], [4.426, 7.98, 11.458], [5.508, 0.396, 8.569], [1.276, 10.007, 10.985], [9.957, 4.312, 3.596], [9.176, 4.142, 0.404], [9.5, 2.486, 10.459], [0.69, 11.333, 7.288], [8.862, 10.07, 2.613], [2.058, 7.195, 8.523], [2.669, 3.707, 7.89], [12.802, 11.778, 3.109], [7.288, 5.517, 10.865], [5.055, 4.825, 0.854], [9.884, 0.508, 3.955], [4.084, 1.278, 2.319], [1.171, 12.944, 0.178], [5.125, 11.552, 0.081], [7.585, 2.552, 2.593], [0.01, 2.669, 3.417], [6.427, 9.088, 5.132], [9.548, 4.855, 7.882], [10.261, 10.924, 6.129], [11.725, 8.179, 8.589], [3.519, 2.602, 12.024], [12.698, 5.449, 5.676], [8.342, 11.973, 10.398], [5.671, 8.212, 1.634], [3.181, 10.555, 3.398], [4.398, 10.207, 8.286], [8.033, 8.655, 8.408], [12.755, 2.409, 8.048], [5.257, 2.904, 5.691], [6.827, 1.151, 12.513], [6.163, 12.674, 4.76], [8.948, 1.091, 7.444], [11.653, 10.095, 13.082]]}}, "run_times": ["a learned potential's quench at 0.5 K/ps in LAMMPS, 4 melts to a run, 4 runs (400 atoms): 5,411 to 7,673 s each on 4 vCPUs (AMD EPYC).", "a learned potential's quench of 6 small cells in LAMMPS (80 atoms): 299 s on 4 vCPUs (AMD EPYC).", "r²SCAN-D3 relaxation, 6 runs (77 to 80 atoms): 131 to 530 s each on 16 vCPUs (AMD EPYC).", "r²SCAN-D3 single point, 6 runs (77 to 80 atoms): 8 to 16 s each on 16 vCPUs (AMD EPYC, Intel Xeon).", "HSE06 single point, 6 runs (77 to 80 atoms): 27 to 92 s each on 16 vCPUs (AMD EPYC, Intel Xeon)."]}